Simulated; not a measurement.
{"formula": "KY2NbO6", "space_group": "C2/m", "property": "orbital make-up of the electronic states", "method": {"name": "r²SCAN, with Löwdin's projections of the states", "program": "our DFT code", "known_error": "In our tests on 61 crystals, our DFT code and VASP agreed within 0.05 eV on a centre and 1 point on a share nine times in ten, but another choice of orbitals often changes a share by 10 to 60% of itself, and typically moves a centre by 0.1 eV, or by 0.3 for an early metal's d and 0.7 for a metal's p."}, "notes": ["Our DFT code projects the states on free atoms' orbitals, made orthogonal by Löwdin's method, and our own script averages over energy, so counts and shares are approximate.", "A shell's centre is the mean energy of the middle 80% of its filled states, over all its element's atoms, and its marks are the means around their 10% and 90% points. Its count includes its share of the bonds, so a formally empty shell has one too.", "What a shell has below the lowest energy that is counted, as in the 2s bands of N, O and F, is left out, so its count can be short.", "Energies are from the valence-band top, and states are counted down to −12 eV, or −17 for K 3p. A shell may have gaps between its marks, so its centre is a mean and needn't be a level. Weight in a distant band can pull a mark far out, and the centre too.", "The shares of the highest filled and the lowest empty state are means over any states that are degenerate with them. Those within 0.3 eV can differ, since a flatter band nearby can outweigh that state.", "The rest of the states lies in shells that aren't named, such as most elements' outer s, or in no orbital, as between the atoms. Most metals' empty p shells aren't projected on, so their neighbours' counts and shares take in part of that weight.", "The d shell of Y is wide enough to take in part of the neighbours' states, so its weight in the filled states can be too high.", "The remaining notes are on the crystal's structure and ground state.", "In a wide-gap oxide of Ti, V, Nb, Ta, Mo or W, the gap in r²SCAN is typically 0 to 15% below the measured edge of absorption, by our tests."], "values": {"filled_shells": {"K 3p": {"electrons_per_atom": 5.9, "centre_eV": -11.83, "lower_mark_eV": -12.2, "upper_mark_eV": -11.4}, "Y 4d": {"electrons_per_atom": 1.1, "centre_eV": -2.44, "lower_mark_eV": -3.8, "upper_mark_eV": -0.8}, "Nb 4d": {"electrons_per_atom": 2.6, "centre_eV": -3.47, "lower_mark_eV": -3.9, "upper_mark_eV": -2.4}, "O 2p": {"electrons_per_atom": 4.9, "centre_eV": -1.93, "lower_mark_eV": -3.6, "upper_mark_eV": -0.4}}, "shares_within_0.3_eV_of_the_valence_band_top_percent": {"O 2p": 94, "Y 4d": 3, "the rest": 2}, "shares_within_0.3_eV_of_the_conduction_band_bottom_percent": {"Nb 4d": 66, "O 2p": 19, "Y 4d": 10, "the rest": 5}, "shares_of_the_highest_filled_state_percent": {"O 2p": 98, "Y 4d": 1, "the rest": 1}, "shares_of_the_lowest_empty_state_percent": {"Nb 4d": 69, "O 2p": 18, "Y 4d": 6, "the rest": 7}}, "structure": {"cell": {"a": 12.255, "b": 5.558, "c": 8.496, "beta": 105.64}, "sites": [["K", "4i", 0.1156, 0, 0.4766], ["Y", "4i", 0.1273, 0, 0.9319], ["Y", "4i", 0.4135, 0, 0.8012], ["Nb", "4i", 0.3404, 0, 0.2972], ["O", "4g", 0, 0.2494, 0], ["O", "4i", 0.3296, 0, 0.5092], ["O", "8j", 0.0475, 0.2633, 0.7129], ["O", "8j", 0.2318, 0.2385, 0.1647]], "relaxed_in": "r²SCAN", "starting_structure": "a guess, made by putting other elements into another crystal's structure, and relaxing or resizing it with learned potentials"}, "ground_state": {"method": "r²SCAN", "program": "our DFT code", "energy_above_hull_meV_per_atom": 13, "magnetic_order": "none"}, "notes_on_the_results": {"notes": ["The highest energy at which K 3p holds most of the states is −11.41 eV, and the next band begins 7.10 eV above that."]}, "run_times": {"this_property": ["Our DFT code, r²SCAN single point with density of states (20 atoms, 75 k-points, 847-point k-mesh for the density of states): 56 s on 16 vCPUs (Intel Xeon)."]}}